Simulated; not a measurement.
{"property": "local vibrational modes of a defect", "host": "wurtzite GaN", "formula": "GaN", "defect": "Fe on a site of Ga paired with S on a site of N", "symbol": "Fe_Ga–S_N", "charge": "+1", "space_group_of_the_host": "P6_3mc", "series": ["Local modes of S on a site of N paired with another defect, in wurtzite GaN", "Local modes of Fe_Ga–S_N in wurtzite GaN, by charge", "Local modes of Fe_Ga–S_N(+1) across hosts"], "method": "Every value is calculated by DFT, and not measured, in the plane-wave PAW program VASP 6.6.1, and is in the meta-GGA r²SCAN unless it's under another method's name. The cell has 72 sites, on the lattice of r²SCAN in our DFT code, with one mean-value k-point, a cutoff of 500 eV and the PAW files Fe_pv, Ga_d_GW, N_GW_new and S_GW. Its charge has a uniform background, and its forces no correction for that. Each run began with a rough one in PBEsol, from neutral atoms, whose mismatch in charge can set off a BRMIX warning there. The form and spin that it starts from were the lowest at this charge in HSE06, in a search of many sites, shapes and spins in our DFT code, on an earlier build, in which this charge is stable for some Fermi levels. That leaves out states whose carrier spreads into the host's bands. Such a search misses a lower form in about 4% of cases. r²SCAN relaxed that start, and moved the light atom (S#1) by ±0.02 Å along three axes. The other force constants began as the perfect supercell's in r²SCAN, with guessed springs for new bonds. Those that a local mode needs were then calculated, by further moves along it, until at least 95% of it lay along calculated moves. That analysis is by our own code. To compare methods, the screened hybrid HSE06 and the GGAs PBEsol and RPBE were each set to relax the defect in that cell, and to move it there along the highest of those modes, up to three (only the highest of a degenerate set), allowing for a small change in their shape. All keep that one lattice. Each method's own would change its values. There is no dispersion term, spin–orbit coupling, temperature or zero-point expansion of the lattice.", "lab_check": "For modes of heavier atoms, r²SCAN passed a check against 45 measured lines in semiconductors, with none in an oxide. It found no mode for one. Its harmonic values of the rest were 2.0% off on average and 9% at worst, and its changes between defects in one host were 8% off, with the right sign in 269 of the 270 that were over 3%. HSE06 was about 2% off, and PBEsol and RPBE 3 to 4% too low. Over both H and heavier atoms, 45 isotope shifts were 4.6% off. Most of the measured lines were read in abstracts, reviews and tables, and no mode in a gap of the host's bands was among them.", "known_error": "In 95 defects in oxides, nitrides and other crystals with wide gaps, a cell of about twice this size changed local modes by 0.5% on average and 2.6% at most, but for one that relaxed otherwise. A 2×2×2 k-mesh changed those of about 120 defects by 0.2% on average and 3% at most. Harder PAW files at 950 eV changed 115 defects' modes by 0.5% on average and 7% at most. Moving every atom changed three defects' by at most 0.2%. A mode near a band's edge can count as local in one cell and not in another, and one can be missed if it's weakly localised, above all in a gap, or if it lies mostly on a displaced neighbour. Under 1,000 cm⁻¹ HSE06's values, which come from its forces, are now and then rough. ", "definitions": "A local mode here lies outside the perfect crystal's phonon bands (over 1% above their top, or in a gap and 2.5% clear of them), and has at least 30% of its kinetic energy on the light atoms and their neighbours. The defect's other atoms may have modes of their own, which are given apart, and only where they were calculated and lie over 2% above the bands. The point group is that of the atoms within about 3 Å of the defect, to 0.05 Å. Modes that it makes degenerate are given as one, at their mean, since the cell's shape and its k-points can split them, and can lower the point group too. Wavenumbers are harmonic unless they're called anharmonic, and are for each element's commonest isotope. Whether a mode shows in infrared absorption or Raman scattering isn't calculated. A light atom's force constants and own wavenumbers are with every other atom held, along its three principal axes, and aren't lines of a spectrum. Its quartiles are those of the wavenumbers among which its kinetic energy along that axis is shared once all atoms move. Inside the host's bands these are rough, since they rest mostly on the perfect crystal's force constants, and are no sharp lines. A small v is a vacancy.", "structure_in_r²SCAN": {"shape": "One Fe lies 0.38 Å from a 4-fold site of Ga, with 3 N at 1.92 to 1.93 Å and 1 S at 2.26 Å. One S lies on a 4-fold site of N, with 3 Ga at 2.25 Å and 1 Fe at 2.26 Å. Those two atoms are 2.26 Å apart.", "point_group": "C3v", "atoms_Å": {"S#1": "0.000 0.000 0.000", "Ga#2": "0.003 2.104 0.802", "Ga#3": "-1.826 -1.044 0.804", "Ga#4": "1.825 -1.048 0.804", "Fe#5": "0.003 -0.002 -2.260"}, "largest_force_left_eV/Å": 0.006}, "electrons_in_r²SCAN": {"net_spin_μB": 5, "moments_in_the_atoms'_spheres_μB": {"S#1": 0.1, "Fe#5": 3.82}, "least_gap_within_one_spin_at_the_k_point_eV": 1.94, "energies_of_other_net_spins_above_it_unrelaxed_eV": {"3 μB": 1.0, "7 μB": 3.65}}, "top_of_the_host's_phonon_bands_in_r²SCAN": "742 cm⁻¹, from the force constants of a perfect cell of 156 sites. Those lack the long-range field of the longest longitudinal optical waves, which may lie higher, or in a gap. Without that field a gap among the optical bands can also close, and a mode in it then isn't listed.", "local_modes": [{"r²SCAN_wavenumber_cm⁻¹": 397, "degeneracy": 1, "lies": "in the gap between the host's phonon bands, from 342 to 538 cm⁻¹", "motion": "It mainly stretches Fe#5–S#1.", "shares_of_its_kinetic_energy": {"S#1": 0.74, "Fe#5": 0.14, "Ga#2": 0.04, "Ga#3": 0.02}, "moves_for_a_longest_of_1": {"S#1": "-0.03 0.12 0.99", "Ga#2": "0.00 -0.13 -0.08", "Ga#3": "0.08 0.04 -0.07", "Ga#4": "-0.07 0.03 -0.06", "Fe#5": "0.00 0.00 -0.33"}, "changes_of_bonds_with_those_moves": {"S#1–Ga#3": -0.43, "S#1–Ga#2": -0.61, "S#1–Ga#4": -0.37, "S#1–Fe#5": 1.32}, "direction_of_S#1's_move": "7° from the c axis", "isotopes_in_r²SCAN": [{"change": "³⁴S in place of ³²S at S#1", "wavenumber_cm⁻¹": 389, "shift_cm⁻¹": -8.8}], "by_method_cm⁻¹": {"r²SCAN": 397, "HSE06": 398, "PBEsol": 383, "RPBE": 392, "r²SCAN on a shifted 2×2×2 k-mesh": 395}, "methods'_range_as_%_of_their_mean": 3.9}, {"r²SCAN_wavenumber_cm⁻¹": 396, "degeneracy": 2, "split_in_this_cell_into_cm⁻¹": [396, 395], "lies": "in the gap between the host's phonon bands, from 342 to 538 cm⁻¹", "shares_of_its_kinetic_energy": {"S#1": 0.76, "Ga#4": 0.08, "Ga#3": 0.07, "Ga#2": 0.07}, "isotopes_in_r²SCAN": [{"change": "³⁴S in place of ³²S at S#1", "wavenumber_cm⁻¹": 387, "shift_cm⁻¹": -8.9}], "by_method_cm⁻¹": {"r²SCAN": 396, "HSE06": 394, "PBEsol": 382, "RPBE": 391, "r²SCAN on a shifted 2×2×2 k-mesh": 398}, "methods'_range_as_%_of_their_mean": 3.7}], "light_atoms_in_r²SCAN": [{"atom": "S#1", "neighbours_Å": {"Ga#3": 2.252, "Ga#2": 2.252, "Ga#4": 2.253, "Fe#5": 2.26}, "principal_axes": [{"axis": "0.54 0.70 0.47", "force_constant_eV/Å²": 15.9, "own_wavenumber_cm⁻¹": 368, "quartiles_cm⁻¹": [400, 400, 400]}, {"axis": "0.44 0.24 -0.87", "force_constant_eV/Å²": 15.9, "own_wavenumber_cm⁻¹": 367, "quartiles_cm⁻¹": [400, 400, 400]}, {"axis": "0.72 -0.68 0.17", "force_constant_eV/Å²": 15.8, "own_wavenumber_cm⁻¹": 366, "quartiles_cm⁻¹": [390, 390, 390]}]}], "bonds_by_method_Å": {"mean from S#1 to Ga#3, Ga#2 and Ga#4": {"r²SCAN": 2.252, "HSE06": 2.255, "PBEsol": 2.257, "RPBE": 2.255, "r²SCAN on a shifted 2×2×2 k-mesh": 2.252}}, "host_crystal": {"primitive_cell_Å": ["3.1839 0.0000 0.0000", "-1.5920 2.7574 0.0000", "0.0000 0.0000 5.1846"], "supercell_matrices": {"72 sites": [[-2, 1, 1], [2, -1, 1], [3, 3, 1]]}}, "run_times": ["r²SCAN relaxation, force constants and local modes, in VASP, in the small cell (72 atoms): 4,675 s on 16 vCPUs (AMD EPYC).", "HSE06 relaxation and displacements, in VASP, in the small cell (72 atoms): 7,730 s on 32 vCPUs (Intel Xeon).", "PBEsol relaxation and displacements, in VASP, in the small cell (72 atoms): 746 s on 16 vCPUs (AMD EPYC).", "RPBE relaxation and displacements, in VASP, in the small cell (72 atoms): 627 s on 16 vCPUs (AMD EPYC).", "r²SCAN relaxation and displacements, in VASP, in the small cell, on a 2×2×2 k-mesh (72 atoms): 2,731 s on 32 vCPUs (AMD EPYC).", "r²SCAN single point at another spin, in VASP, in the small cell, 2 runs (72 atoms): 284 to 479 s each on 16 vCPUs (AMD EPYC)."]}